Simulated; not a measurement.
{"series": "Ordered monolayers: O–H* + R–Si(OH)₃ → O–Si(OH)₂R* + H₂O; 4H-SiC(0001), with one OH on each top Si atom; 4.07 molecules per nm²", "what_changes": "the tail", "about": "These values are gathered from the members' own records, and the series may have further members that aren't given here. A pair of members is compared in the methods that have both. The methods disagree on it if two put it in opposite orders, each by more than any stated margin, and it's otherwise too close to tell if one is within that margin. Signs are counted likewise. A percentage is null where the mean size is within the margin. Agreement between methods doesn't show that they're right.", "quantities": [{"quantity": "the energy of the equation, per molecule, in eV", "members": [{"member": "R = ethyl", "note": "This layer is overcrowded: in rev-vdW-DF2 that of 3.49 per nm², at -0.63 eV a molecule, is lower even per area.", "rev-vdW-DF2": -0.45, "r²SCAN+rVV10": -0.52, "optB88-vdW": -0.62, "BEEF-vdW": -0.04}, {"member": "R = butyl", "rev-vdW-DF2": -0.59, "r²SCAN+rVV10": -0.69, "optB88-vdW": -0.83, "BEEF-vdW": -0.15}, {"member": "R = pentafluorophenyl", "note": "This layer is overcrowded: in rev-vdW-DF2 that of 3.05 per nm², at -0.64 eV a molecule, is lower even per area.", "rev-vdW-DF2": 0.11, "r²SCAN+rVV10": -0.04, "optB88-vdW": -0.21, "BEEF-vdW": 0.68}, {"member": "R = phenyl", "note": "This layer is overcrowded: in rev-vdW-DF2 that of 3.49 per nm², at -0.54 eV a molecule, is lower even per area.", "rev-vdW-DF2": -0.3, "r²SCAN+rVV10": -0.37, "optB88-vdW": -0.54, "BEEF-vdW": 0.3}, {"member": "R = benzyl", "note": "This layer is overcrowded: in rev-vdW-DF2 that of 3.49 per nm², at -0.75 eV a molecule, is lower even per area.", "rev-vdW-DF2": -0.62, "r²SCAN+rVV10": -0.71, "optB88-vdW": -0.89, "BEEF-vdW": -0.14}, {"member": "R = octyl", "rev-vdW-DF2": -0.92, "r²SCAN+rVV10": -1.01, "optB88-vdW": -1.3, "BEEF-vdW": -0.43}, {"member": "R = 11-aminoundecyl", "rev-vdW-DF2": -1.3, "r²SCAN+rVV10": -1.39, "optB88-vdW": -1.82, "BEEF-vdW": -0.73}, {"member": "R = 11-hydroxyundecyl", "rev-vdW-DF2": -1.3, "r²SCAN+rVV10": -1.39, "optB88-vdW": -1.81, "BEEF-vdW": -0.69}, {"member": "R = undec-10-enyl", "rev-vdW-DF2": -1.13, "r²SCAN+rVV10": -1.22, "optB88-vdW": -1.61, "BEEF-vdW": -0.6}, {"member": "R = undecyl", "rev-vdW-DF2": -1.21, "r²SCAN+rVV10": -1.3, "optB88-vdW": -1.7, "BEEF-vdW": -0.61}, {"member": "R = 12,12,12-trifluorododecyl", "rev-vdW-DF2": -1.29, "r²SCAN+rVV10": -1.41, "optB88-vdW": -1.85, "BEEF-vdW": -0.74}, {"member": "R = biphenyl-4-yl", "note": "This layer is overcrowded: in rev-vdW-DF2 that of 3.49 per nm², at -0.90 eV a molecule, is lower even per area.", "rev-vdW-DF2": -0.69, "r²SCAN+rVV10": -0.79, "optB88-vdW": -1.07, "BEEF-vdW": 0.0}, {"member": "R = dodecyl", "rev-vdW-DF2": -1.29, "r²SCAN+rVV10": -1.38, "optB88-vdW": -1.82, "BEEF-vdW": -0.69}, {"member": "R = octadecyl", "rev-vdW-DF2": -1.84, "r²SCAN+rVV10": -1.94, "optB88-vdW": -2.58, "BEEF-vdW": -1.04}], "agreement": {"margin": 0.1, "r²SCAN+rVV10 against rev-vdW-DF2": {"on_each_member's_sign": {"agree": 13, "disagree": 0, "too_close_to_tell": 1}, "on_each_pair's_order": {"agree": 77, "disagree": 0, "too_close_to_tell": 14}, "mean_difference": -0.0957, "mean_absolute_difference_as_percent_of_the_mean_size": 10.3, "mean_absolute_difference_in_changes_between_members_as_percent_of_their_mean_size": 3.3}, "optB88-vdW against rev-vdW-DF2": {"on_each_member's_sign": {"agree": 13, "disagree": 1}, "on_each_pair's_order": {"agree": 76, "disagree": 0, "too_close_to_tell": 15}, "mean_difference": -0.416, "mean_absolute_difference_as_percent_of_the_mean_size": 44.7, "mean_absolute_difference_in_changes_between_members_as_percent_of_their_mean_size": 30.9}, "BEEF-vdW against rev-vdW-DF2": {"on_each_member's_sign": {"agree": 11, "disagree": 1, "too_close_to_tell": 2}, "on_each_pair's_order": {"agree": 73, "disagree": 0, "too_close_to_tell": 18}, "mean_difference": 0.567, "mean_absolute_difference_as_percent_of_the_mean_size": 60.9, "mean_absolute_difference_in_changes_between_members_as_percent_of_their_mean_size": 19.0}}}, {"quantity": "the change of work function, in eV"}]}